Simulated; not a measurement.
{"film": "amorphous In–Ga–Zn oxide (In:Ga:Zn = 10:1:1)", "defect": "an added H₂ molecule", "series": "H₂ molecules in amorphous In–Ga–Zn oxide (In:Ga:Zn = 10:1:1), from site to site", "method": "Plane-wave PAW DFT in our DFT code, at the one k-point (¼, ¼, ¼) and at the film's own fixed lattice. r²SCAN found the structures, with the middle of a smooth cutoff at 330 eV in the searches and then at 540 eV. HSE06, DD-PBE0 and HISS are single points at those structures, at 510 eV. DD-PBE0 has 1/ε∞ = 0.25 of exact exchange, by the film's calculated ε∞, and HISS is a double range-separated hybrid. An even number of electrons was relaxed without spin, and then tested for a lower magnetic state in r²SCAN, but in the hybrids only at saddles with a narrow gap. \"HSE06, relaxed\" is no single point, but has each structure converged again in HSE06. At each charge DFT relaxed starting structures about the site, and for a full shell that stayed there a learned potential proposed more. The lowest form at the site was taken, which needn't be the lowest in the cell. Where hops were searched, it then settled, step by step, into any lower minimum that it reaches with its electrons kept, either over less than 0.2 eV or, if that minimum is no hop away, by a way no higher than its lowest hop. Values are for the settled form unless they say otherwise. Only intact H₂ was searched, and a split pair may lie lower. Its turning is treated as a harmonic vibration, which is crude in a wide void. A hop moves an O or H by over 1.5 Å to another site, or changes what an H is bonded to. It keeps any trapped electrons at every minimum and saddle on its way, and in r²SCAN has a barrier back of at least 0.15 eV. Its barrier is r²SCAN's highest saddle over the start, with no zero-point energy or correction for images. Where it has several, those within 0.1 eV of that one were tested too, and some lower ones, as where its prefactor is large. Its rate adds the waiting time over any of them that lengthens the wait by a quarter or more in some method. An untested one may still be the slowest. A rate is along that one way, and counts no time in any minimum but the start. A hop's end may fall further. A single hop may be undone, so these aren't the activation energies of diffusion. Climbing-image nudged elastic bands (NEBs) ran towards the likeliest neighbouring minima. A saddle was sought at each hump, and any that converged was relaxed down both sides, until saddles, or NEBs with no hump, joined the two ends, or a few rounds had run. The lowest hops found are given, with each sort of end in turn. Rates are from harmonic transition-state theory with quantum modes and no thermal expansion, times Skodje and Truhlar's tunnelling factor for a parabolic barrier. A prefactor is one saddle's rate divided by exp(−barrier/kT), so it includes the zero-point energy, which the barrier leaves out. Every method's rate has r²SCAN's prefactor, in which any other mode within 15 cm⁻¹ of zero counts as 15. The modes are the whole cell's, at the lower cutoff. Structures and charges are r²SCAN's. In, Ga and Zn count as bonded to O within 2.65, 2.35 and 2.5 Å, and to H within 2.45, 2.2 and 2.25. A bond to O is broken or made if it passes that by 0.15 Å on both sides. Coordinates are in Å from the O, the vacant site, the H or the middle of two H.", "film's_making": "The film is modelled by 7 cubic, periodic and stoichiometric cells of 177 atoms, with no surface and no hydrogen of their own. A learned potential cooled each from a melt, at 30 K/ps from 1,900 to 700 K, at no pressure. Most compositions were cooled more slowly, but those like this one then tend to crystallise. 1 more of this film's cells was dropped for beginning to crystallise. r²SCAN relaxed the cells to zero pressure, though a cube keeps a shear stress of about 1 GPa, and aged them: it put a vacancy (neutral, and +2) or a proton at each O, or a hydride beside each metal atom, relaxed, undid that and relaxed again, and kept any form that was over 0.04 eV lower with no O–O or metal–metal bond. A wider search can still find lower ones. A sputtered or ALD film isn't made so, and its structure may differ.", "known_errors": "At 34 sites r²SCAN's search was repeated with twice the effort and another seed. Of their 50 lowest barriers, 37 stayed within 0.05 eV. The rest moved by a median of 24%, and three several-fold, mostly as the defect began in another form. At the full cutoff and with opposite finite differences, 12 hops' r²SCAN prefactors moved by 0.08 of a decade (root mean square; 20%), but the harmonic approximation itself wasn't tested. Converged again in cells eight times as large, in r²SCAN at the lower cutoff, 61 barriers moved by 0.10 eV (root mean square; 12% of their mean), and most where the defect rearranges the film widely. Nine more had saddles whose filled level lay over r²SCAN's conduction edge or within 0.3 eV of it, and at least four of those ionised. Even with their electrons kept at the defect, the nine fell by 25% on average (17% in HSE06 at those structures), and two by over 75%. At the same structures, 31 r²SCAN barriers differed in VASP by 0.05 eV (root mean square; 6%). Against the RPA at the same structures, 36 barriers of defects with H were on average 12% lower in r²SCAN, and 7 to 8% in HSE06 and DD-PBE0, while HISS's scattered by 12%. For 24 of bare vacancies, the root mean square difference was 5% in HSE06 and DD-PBE0, 10% in r²SCAN and 14% in HISS.", "lab_check": "We found no measured barrier or rate that is known to be this defect's, so these values are unchecked. Models of films' anneals and transistors' drift that were built on like calculations have missed their tests against measurements.", "cell": {"atoms": "In60 Ga6 Zn6 O105", "side_Å": 13.31, "film's_density_g/cm³": 6.57}, "site": "cell 2, site 129, an O that was chosen beside its cell's widest void", "charges": [{"charge": "0", "start": {"hydrogen_is": "H₂", "hydrogen": [{"nearest_O_Å": 2.247, "other_H_Å": 0.747, "Bader_charge_e": 0.0}, {"nearest_O_Å": 2.223, "other_H_Å": 0.747, "Bader_charge_e": -0.01}]}, "search": "33 relaxations at neighbouring places, 33 NEBs and 39 saddles", "hops": [{"hop": "from H₂ to one H on metal and a hydroxyl", "saddles_on_the_way": 1, "H_moves_Å": [1.07, 1.38], "film's_change": {"furthest_move": "O by 0.36 Å", "bonds_broken": "1 Zn–O"}, "saddle": {"its_unstable_mode_moves_most": "H", "hydrogen": [{"nearest_O_Å": 1.227, "next_O_Å": 2.73, "between_those_O_Å": 3.23, "nearest_O's_metals": "In at 2.17 Å (5 O), In at 2.22 Å (6 O), In at 2.27 Å (6 O)", "other_H_Å": 1.039, "Bader_charge_e": 0.42}, {"nearest_O_Å": 2.265, "its_metals": "In at 2.31 Å (5 O)", "other_H_Å": 1.039, "Bader_charge_e": -0.44}], "atoms_within_3.5_Å_of_the_moving_H_xyz": "H 0.00 0.00 0.00; H -0.99 -0.05 0.30; O 1.19 -0.02 -0.29; In 1.87 -1.10 1.59; O -0.16 -1.78 2.06; O -0.67 -2.19 -1.63; In 1.57 -1.72 -1.66; O -2.08 0.76 -1.86; In 1.95 1.84 -1.11; Ga -1.66 2.35 -1.06; O -1.23 2.76 0.67; In -2.58 -1.19 -1.28; In -2.10 -0.93 2.13; O 0.00 2.54 -1.96; O 1.57 -2.90 0.20; In -0.56 -3.27 0.32; O 1.64 2.95 0.64; O 0.95 -0.41 -3.28; O -2.54 -2.28 0.59", "imaginary_wavenumber_cm⁻¹": 1068}, "end": {"hydrogen_is": "one H on metal and a hydroxyl", "hydrogen": [{"nearest_O_Å": 0.973, "next_O_Å": 2.84, "between_those_O_Å": 3.19, "nearest_O's_metals": "In at 2.23 Å (5 O), In at 2.28 Å (6 O), In at 2.33 Å (6 O)", "other_H_Å": 2.3, "Bader_charge_e": 0.58}, {"nearest_O_Å": 2.405, "its_metals": "In at 1.93 Å (5 O), In at 2.01 Å (5 O)", "other_H_Å": 2.3, "Bader_charge_e": -0.49}]}, "end_over_the_start_eV": {"r²SCAN": 0.03, "HSE06": -0.03, "DD-PBE0": -0.03, "HISS": -0.01, "HSE06, relaxed": -0.03}, "barrier_eV": {"r²SCAN": 0.49, "HSE06": 0.56, "DD-PBE0": 0.57, "HISS": 0.74, "HSE06, relaxed": 0.56}, "barrier's_range_across_methods": {"eV": 0.25, "percent_of_their_mean": 43}, "zero-point_change_eV": -0.09, "rates": {"100 °C": {"prefactor_THz": 81.0, "log10_of_the_rate_per_second": {"r²SCAN": 7.3, "HSE06": 6.4, "DD-PBE0": 6.3, "HISS": 3.9, "HSE06, relaxed": 6.3}, "range_in_decades": 3.4, "H's_rate_over_D's": 4.9}, "250 °C": {"prefactor_THz": 21.0, "log10_of_the_rate_per_second": {"r²SCAN": 8.6, "HSE06": 7.9, "DD-PBE0": 7.9, "HISS": 6.2, "HSE06, relaxed": 7.9}, "range_in_decades": 2.4, "H's_rate_over_D's": 3.2}, "400 °C": {"prefactor_THz": 11.0, "log10_of_the_rate_per_second": {"r²SCAN": 9.4, "HSE06": 8.8, "DD-PBE0": 8.8, "HISS": 7.5, "HSE06, relaxed": 8.8}, "range_in_decades": 1.9, "H's_rate_over_D's": 2.6}}}, {"hop": "from H₂ to one H on metal and a hydroxyl", "saddles_on_the_way": 1, "H_moves_Å": [1.54, 1.67], "film's_change": {"furthest_move": "O by 0.44 Å", "bonds_broken": "1 Zn–O"}, "saddle": {"its_unstable_mode_moves_most": "H", "hydrogen": [{"nearest_O_Å": 1.151, "next_O_Å": 2.72, "between_those_O_Å": 3.12, "nearest_O's_metals": "Ga at 1.91 Å (4 O), In at 2.23 Å (5 O), In at 2.27 Å (5 O)", "other_H_Å": 1.04, "Bader_charge_e": 0.44}, {"nearest_O_Å": 2.163, "its_metals": "In at 1.96 Å (5 O), In at 2.44 Å (5 O)", "other_H_Å": 1.04, "Bader_charge_e": -0.45}], "atoms_within_3.5_Å_of_the_moving_H_xyz": "H 0.00 0.00 0.00; H -0.06 -0.40 0.96; O -0.29 0.34 -1.06; In -1.07 -1.77 -0.78; Ga 0.00 2.17 -0.60; O 0.40 2.43 1.16; O 0.88 -2.56 -1.12; In -0.56 -1.33 2.60; In 0.99 0.53 -2.87; O 1.63 2.18 -1.50; O 3.07 -0.44 0.15; O -1.01 -2.80 1.11; O -3.00 -0.98 -0.42", "imaginary_wavenumber_cm⁻¹": 458}, "end": {"hydrogen_is": "one H on metal and a hydroxyl", "hydrogen": [{"nearest_O_Å": 0.986, "next_O_Å": 2.26, "between_those_O_Å": 3.21, "nearest_O's_metals": "Ga at 1.94 Å (4 O), In at 2.20 Å (6 O), In at 2.33 Å (5 O)", "other_H_Å": 2.111, "Bader_charge_e": 0.6}, {"nearest_O_Å": 2.255, "its_metals": "In at 1.90 Å (5 O), In at 1.98 Å (5 O)", "other_H_Å": 2.111, "Bader_charge_e": -0.47}]}, "end_over_the_start_eV": {"r²SCAN": 0.7, "HSE06": 0.66, "DD-PBE0": 0.66, "HISS": 0.73, "HSE06, relaxed": 0.67}, "barrier_eV": {"r²SCAN": 0.88, "HSE06": 0.91, "DD-PBE0": 0.92, "HISS": 1.04, "HSE06, relaxed": 0.92}, "barrier's_range_across_methods": {"eV": 0.15, "percent_of_their_mean": 17}, "zero-point_change_eV": -0.05, "rates": {"100 °C": {"prefactor_THz": 8.3, "log10_of_the_rate_per_second": {"r²SCAN": 1.0, "HSE06": 0.6, "DD-PBE0": 0.5, "HISS": -1.1, "HSE06, relaxed": 0.5}, "range_in_decades": 2.1, "H's_rate_over_D's": 2.5}, "250 °C": {"prefactor_THz": 4.2, "log10_of_the_rate_per_second": {"r²SCAN": 4.1, "HSE06": 3.8, "DD-PBE0": 3.7, "HISS": 2.7, "HSE06, relaxed": 3.7}, "range_in_decades": 1.5, "H's_rate_over_D's": 2.2}, "400 °C": {"prefactor_THz": 2.8, "log10_of_the_rate_per_second": {"r²SCAN": 5.8, "HSE06": 5.6, "DD-PBE0": 5.5, "HISS": 4.7, "HSE06, relaxed": 5.5}, "range_in_decades": 1.2, "H's_rate_over_D's": 2.0}}}, {"hop": "H₂ moves to another place", "saddles_on_the_way": 1, "H_moves_Å": [3.74, 4.24], "film's_change": {"furthest_move": "O by 0.41 Å"}, "saddle": {"its_unstable_mode_moves_most": "H", "hydrogen": [{"nearest_O_Å": 2.019, "its_metals": "In at 2.27 Å (5 O)", "other_H_Å": 0.743, "Bader_charge_e": 0.01}, {"nearest_O_Å": 1.994, "its_metals": "In at 2.24 Å (5 O)", "other_H_Å": 0.743, "Bader_charge_e": -0.03}], "atoms_within_3.5_Å_of_the_moving_H_xyz": "H 0.00 0.00 0.00; H 0.55 0.06 -0.50; O -0.37 0.13 1.95; O -1.78 0.92 -0.73; In 1.58 0.74 1.41; O 0.14 -1.65 -1.79; In -1.87 -0.94 -1.49; O 2.53 0.45 -0.50; In -1.86 1.54 1.26; O 1.27 2.83 0.65; In 2.28 -1.00 -2.20; In 0.79 -3.26 -0.45", "imaginary_wavenumber_cm⁻¹": 292}, "end": {"hydrogen_is": "H₂", "hydrogen": [{"nearest_O_Å": 2.047, "its_metals": "In at 2.32 Å (5 O)", "other_H_Å": 0.748, "Bader_charge_e": -0.01}, {"nearest_O_Å": 2.085, "other_H_Å": 0.748, "Bader_charge_e": -0.01}]}, "end_over_the_start_eV": {"r²SCAN": 0.52, "HSE06": 0.49, "DD-PBE0": 0.49, "HISS": 0.46, "HSE06, relaxed": 0.5}, "barrier_eV": {"r²SCAN": 0.93, "HSE06": 0.89, "DD-PBE0": 0.89, "HISS": 0.89, "HSE06, relaxed": 0.88}, "barrier's_range_across_methods": {"eV": 0.05, "percent_of_their_mean": 6}, "zero-point_change_eV": 0.03, "rates": {"100 °C": {"prefactor_THz": 1.3, "log10_of_the_rate_per_second": {"r²SCAN": -0.5, "HSE06": 0.1, "DD-PBE0": 0.1, "HISS": 0.1, "HSE06, relaxed": 0.2}, "range_in_decades": 0.7, "H's_rate_over_D's": 1.1}, "250 °C": {"prefactor_THz": 1.6, "log10_of_the_rate_per_second": {"r²SCAN": 3.2, "HSE06": 3.6, "DD-PBE0": 3.6, "HISS": 3.7, "HSE06, relaxed": 3.7}, "range_in_decades": 0.5, "H's_rate_over_D's": 1.2}, "400 °C": {"prefactor_THz": 1.8, "log10_of_the_rate_per_second": {"r²SCAN": 5.3, "HSE06": 5.6, "DD-PBE0": 5.6, "HISS": 5.6, "HSE06, relaxed": 5.7}, "range_in_decades": 0.4, "H's_rate_over_D's": 1.3}}}]}], "note_on_the_runs": "A run of rough relaxations has up to four, with the time of all and the steps of the longest.", "run_times": ["rough r²SCAN relaxations of a search, in our DFT code, 9 runs (179 atoms): 102 to 566 s each on 8 vCPUs (AMD EPYC).", "rough r²SCAN bands, with their saddles and descents, in our DFT code, 33 runs (179 atoms): 215 to 4,421 s each on 8 vCPUs (AMD EPYC, Intel Xeon).", "r²SCAN saddle search and single point, in our DFT code, 3 runs (179 atoms): 352 to 449 s each on 8 vCPUs (AMD EPYC, Intel Xeon).", "single points in HSE06, DD-PBE0, HISS, with the search for lower states, in our DFT code, 6 runs (179 atoms): 39 to 46 s each on one H200.", "HSE06 saddle search and single point, in our DFT code, 3 runs (179 atoms): 33 to 44 s each on one H200.", "r²SCAN relaxation and single point, in our DFT code, 3 runs (179 atoms): 323 to 370 s each on 8 vCPUs (AMD EPYC, Intel Xeon).", "HSE06 relaxation and single point, in our DFT code, 3 runs (179 atoms): 22 to 24 s each on one H200.", "the whole cell's rough r²SCAN force constants, by finite differences, in our DFT code, 4 runs (179 atoms): 202 to 207 s each on one H200."]}